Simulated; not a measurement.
{"material": "P6₃/mmc NiAs(10-10) on P3₁21 GeO₂(10-11)", "family": "metals on semiconductors and insulators", "design": {"substrate": "GeO2 P3_121", "film": "NiAs", "fit": 1}, "method": "One abrupt interface between two stoichiometric slabs in vacuum, at 0 K, with the film strained to the substrate. Indices are on the axes of each space group's standard setting. Each crystal was relaxed beforehand in r²SCAN+rVV10 in VASP. The learned potential PET-MAD ranked its faces and endings, and with D3 chose the arrangement, and but for magnetic metals and some other magnets set the film's thinning and inner displacements and each slab's far face, which DFT holds as they are. r²SCAN+rVV10 in our DFT code (PAW, 480 eV, dipole correction) relaxed up to 6 Å on each side of the interface, and the same atoms of each slab alone, for up to three pairs of endings. The values are those of the pair with the highest work of separation less the cost of its two cuts, which is the potential's. That pair's bare substrate is then looked up in a table, made once beforehand, of the slabs that this library's calculations relaxed for the same cut of that face. The lowest in the same cell and on the same k-mesh is taken, unless one on another mesh, or in a smaller cell that tiles this one, is clearly lower. Any with more paired anions is passed over. The table's slab is run as it stands, in this cell and on this k-mesh, and here it's 0.21 J/m² lower than the search's own. So the work of separation, the substrate's bare levels and the dipole are that slab's. The bare film is the search's own, and may not be its lowest. The field that carries the joined cell's band edges to the interface is still fitted with the search's own slab. Band edges are those of the unstrained bulk crystals in HSE06, plus any spin–orbit shift, lined up by the atoms' potentials in each slab's middle, and followed to the interface along any field there. The spin–orbit shifts of GeO₂ are from r²SCAN in VASP.", "check_against_measurements": {"summary": "The barriers were compared with published measurements on 249 pairs, whatever face was measured and with a pair's two barriers related by its measured gap, and were 0.45 eV off for electrons and 0.53 for holes (root mean square), with the largest misses on wide gaps. Their differences between two substrates under one metal beat predicting none, though for electrons only narrowly without the gaps of over 5 eV, but those between two metals on one substrate didn't: they were 0.44 eV off against 0.38, though 70% of those measured at 0.2 eV or more had the right sign. The works were compared with those of 62 pairs, mostly from liquid drops on ceramics or glass and then raised by 28% (the median by which the solid metals' calculated surface energies exceed their liquids' measured surface tensions), and were 0.76 J/m² too high on average, most of all on nitrides, SiC and diamond, and their differences were worse than predicting none (1.04 against 0.54 J/m²). The dipole is unchecked. Where two metals' barriers were calculated to differ by 0.65 eV or more, the measured difference was typically a third of that, so a ranking of metals is the calculation's, and may not hold in real contacts. The 25 electron barriers that were calculated at 0.6 eV or less, with 1.5 eV or more for holes, were 0.5 eV too low on average. About a fifth of the library was added after this comparison: most of its magnets, ordered alloys and semimetals, every crystal of over 24 atoms, and those with Pr, Nd or a noble gas. Eleven electron barriers with those metals, seven of them Cr's, were then 0.77 eV off, or 0.43 without Cr on BN, which was 2.2 eV too low. Three more were stopped unfinished.", "properties": {"electron barrier": {"bar": "missed, with an error in a change of substrate of 0.63 eV, against a bar of 0.40 and 1.31 for predicting no change", "least_change_taken_as_resolved": "0.65 eV"}, "hole barrier": {"bar": "missed, with an error in a change of substrate of 0.80 eV, against a bar of 0.40 and 1.71 for predicting no change", "least_change_taken_as_resolved": "0.8 eV"}}, "failed": {"a barrier's change between two metals on one substrate": "an error of 0.44 eV, against a bar of 0.40 and 0.38 for predicting no change", "work of separation": "an error in a change of 1.04 J/m², against a bar of 0.45 and 0.54 for predicting no change"}}, "known_limit": "Against measurements of liquid metals on crystals with a gap, this method's works of separation did worse than predicting no change. They are those of ideal, clean faces, and can be many times the measured ones, above all on diamond, SiC and nitrides.", "warnings": ["Nothing tests how far the two crystals would react in time, or whether this interface could be grown. Other faces, endings or oxygen contents can give very different values."], "caution": "Some of these results are doubtful; see the notes after them.", "substrate": {"formula": "GeO2", "space_group": "P3_121", "lattice_lengths_A": [4.927, 4.927, 5.651], "face": "(10-11)", "cells_in_the_ending": 1, "outer_planes_before_relaxing": "O, GeO at 0.9 Å, GeO₂ at 1.3 Å, GeO at 1.8 Å", "on_the_relaxed_bare_face": "each element's outermost atom lies at a depth of 0.0 Å for O and 1.1 Å for Ge", "hse06_gap_eV": 5.43, "r2scan_rvv10_gap_without_spin_orbit_coupling_eV": 4.14, "spin_orbit_coupling_included": true, "bare_ionisation_energy_eV": 9.48, "bare_electron_affinity_eV": 4.05}, "film": {"formula": "NiAs", "space_group": "P6_3/mmc", "lattice_lengths_A": [3.593, 3.593, 4.999], "face": "(10-10)", "cells_in_the_ending": 1, "outer_planes_before_relaxing": "As, Ni₂ at 1.0 Å, As at 2.1 Å", "on_the_relaxed_bare_face": "each element's outermost atom lies at a depth of 0.0 Å for As and 1.1 Å for Ni", "note": "The lattice lengths are the unstrained crystal's, and the bare levels the strained film's.", "bare_work_function_eV": 5.0}, "fit": "4 cells of NiAs(10-10) on 2 of GeO₂(10-11), with [0001] along [1-210], in 69.8 Å² and 172 atoms; the film is strained by −1.4% and −1.5% in the plane and +1.6% along its normal", "values": {"electron_barrier_eV": 1.38, "hole_barrier_eV": 4.05, "work_of_separation_J_per_m2": 0.55, "shortest_distance_across_A": 1.83, "interface_dipole_eV": -0.44}, "standard_errors": {"electron_barrier_eV": 0.07, "hole_barrier_eV": 0.07, "interface_dipole_eV": 0.07}, "definitions": {"electron_barrier_eV": "The substrate's conduction edge less the Fermi level.", "hole_barrier_eV": "The Fermi level less the substrate's valence edge.", "work_of_separation_J_per_m2": "The energy to part the interface into two relaxed slabs, with the film still strained.", "shortest_distance_across_A": "The shortest distance between an atom of the substrate and one of the film.", "interface_dipole_eV": "How far joining raises the film's levels against the substrate's, from where a common vacuum level puts them.", "standard_errors": "Rough allowances for tied endings, a field in a slab, charge in r²SCAN's bands or a semimetal's gap on the k-mesh. They aren't statistical, and leave out the method's own error."}, "search": ["the learned potential PET-MAD, with D3's dispersion, relaxed 32 placings, and has a work of separation of 1.29 J/m² for this one, against its own bare slabs", "GeO₂ ends, before relaxing and in one cell of its face, in O, GeO at 0.9 Å, GeO₂ at 1.3 Å, GeO at 1.8 Å", "NiAs ends, before relaxing and in one cell of its face, in As, Ni₂ at 1.0 Å, As at 2.1 Å"], "other_endings": [], "bonding": "shortest distance across 1.83 Å (As–O, the film's atom first); contacts within 1.17 times their covalent radii and 0.7 Å of both atoms' shortest: As–O 2.9 per nm² at 1.83 Å, As–Ge 2.9 per nm² at 2.45–2.46 Å", "structure": {"cell_A": [[4.927, 0.0, 0.0], [0.0, 14.162, 0.0], [0.0, 0.0, 46.08]], "symbols": "O O Ge O Ge O Ge O O O O Ge O Ge O Ge O O O O Ge O Ge O Ge O O O O Ge O Ge O Ge O O O O Ge O Ge O Ge O O O O Ge O Ge O Ge O O O O Ge O Ge O Ge O O O O Ge O Ge O Ge O O O O Ge O Ge O Ge O O O O Ge O Ge O Ge O O O O Ge O Ge O Ge O O O O Ge O Ge O Ge O O As Ni Ni As As Ni Ni As As Ni Ni As As Ni Ni As As Ni Ni As As Ni Ni As As Ni Ni As As Ni Ni As As Ni Ni As As Ni Ni As As Ni Ni As As Ni Ni As As Ni Ni As As Ni Ni As As Ni Ni As As Ni Ni As", "substrate_atoms": 108, "positions_from_the_learned_potential_A": [[1.52, 1.93, 6.73], [4.48, 4.03, 7.44], [3.96, 14.14, 8.83], [2.32, 5.78, 8.03], [0.6, 2.66, 7.88], [4.75, 6.81, 8.58], [3.93, 5.26, 8.48], [4.39, 1.62, 8.89], [1.4, 3.35, 9.37], [3.9, 4.8, 10.19], [1.8, 6.72, 10.79], [1.16, 2.75, 10.96], [2.0, 1.22, 11.26], [2.81, 5.28, 11.42], [4.5, 2.46, 11.65], [3.62, 1.0, 11.85], [1.73, 4.05, 11.99], [3.76, 5.78, 12.78], [3.76, 0.46, 13.49], [1.73, 2.19, 14.28], [3.56, 5.3, 14.45], [4.37, 3.77, 14.74], [2.73, 0.87, 14.84], [1.91, 5.05, 14.93], [1.1, 3.52, 15.22], [4.19, 6.62, 15.4], [3.76, 1.27, 16.19], [1.3, 3.04, 16.9], [4.19, 4.77, 17.68], [3.56, 0.79, 17.86], [1.91, 6.34, 18.15], [0.26, 3.44, 18.24], [1.91, 0.54, 18.34], [3.56, 6.09, 18.63], [4.19, 2.12, 18.8], [1.3, 3.85, 19.59], [3.76, 5.61, 20.3], [4.16, 0.26, 21.11], [1.13, 3.38, 21.26], [1.92, 1.86, 21.62], [2.81, 6.0, 21.71], [4.41, 3.12, 21.79], [3.59, 1.6, 22.07], [1.8, 4.67, 22.23], [3.96, 6.33, 23.0], [3.75, 1.13, 23.76], [1.72, 2.82, 24.81], [3.8, 5.94, 24.69], [4.57, 4.48, 25.29], [2.68, 1.39, 25.1], [2.08, 5.73, 24.96], [1.35, 4.29, 25.69], [1.68, 0.04, 25.58], [3.56, 1.58, 26.61], [3.99, 9.01, 6.73], [2.02, 11.11, 7.44], [1.49, 7.06, 8.83], [4.78, 12.87, 8.03], [3.07, 9.74, 7.88], [2.28, 13.89, 8.58], [1.46, 12.34, 8.48], [1.93, 8.7, 8.89], [3.87, 10.43, 9.37], [1.43, 11.88, 10.19], [4.27, 13.8, 10.79], [3.62, 9.83, 10.96], [4.47, 8.3, 11.26], [0.34, 12.36, 11.42], [2.04, 9.54, 11.65], [1.15, 8.08, 11.85], [4.19, 11.13, 11.99], [1.3, 12.86, 12.78], [1.3, 7.54, 13.49], [4.19, 9.28, 14.28], [1.1, 12.38, 14.45], [1.91, 10.85, 14.74], [0.26, 7.95, 14.84], [4.37, 12.13, 14.93], [3.56, 10.6, 15.22], [1.73, 13.71, 15.4], [1.3, 8.36, 16.19], [3.76, 10.12, 16.9], [1.73, 11.85, 17.68], [1.1, 7.87, 17.86], [4.37, 13.42, 18.15], [2.73, 10.52, 18.24], [4.37, 7.62, 18.34], [1.1, 13.17, 18.63], [1.73, 9.2, 18.8], [3.76, 10.93, 19.59], [1.3, 12.69, 20.3], [1.78, 7.34, 21.23], [3.56, 10.43, 21.25], [4.36, 8.91, 21.63], [0.22, 13.08, 21.61], [1.9, 10.2, 21.71], [1.11, 8.69, 22.09], [4.2, 11.74, 22.21], [1.21, 13.51, 22.98], [1.3, 8.34, 23.79], [4.26, 9.94, 25.16], [1.01, 12.92, 24.6], [1.89, 11.41, 24.79], [0.44, 8.61, 25.26], [4.32, 12.75, 25.22], [3.39, 11.34, 25.72], [4.41, 7.22, 25.71], [1.73, 8.83, 26.42], [4.91, 2.87, 39.35], [3.71, 4.64, 38.26], [1.18, 4.64, 38.26], [2.45, 6.41, 37.41], [4.91, 4.64, 36.26], [3.67, 6.41, 35.25], [1.22, 6.41, 35.25], [2.45, 4.64, 34.19], [4.91, 2.87, 33.18], [3.7, 4.62, 32.12], [1.23, 4.69, 32.11], [2.54, 6.42, 31.05], [0.08, 4.67, 29.99], [3.67, 2.99, 29.2], [1.24, 2.78, 29.09], [2.25, 4.58, 27.97], [4.91, 6.41, 39.35], [3.71, 8.18, 38.26], [1.18, 8.18, 38.26], [2.45, 9.95, 37.41], [4.91, 8.18, 36.26], [3.67, 9.95, 35.25], [1.22, 9.95, 35.25], [2.45, 8.18, 34.19], [4.91, 6.41, 33.18], [3.7, 8.19, 32.15], [1.23, 8.15, 32.1], [2.47, 9.95, 31.14], [4.93, 8.16, 29.98], [3.65, 6.37, 28.96], [1.23, 6.44, 29.04], [2.29, 8.26, 28.03], [4.91, 9.95, 39.35], [3.71, 11.72, 38.26], [1.18, 11.72, 38.26], [2.45, 13.49, 37.41], [4.91, 11.72, 36.26], [3.67, 13.49, 35.25], [1.22, 13.49, 35.25], [2.45, 11.72, 34.19], [4.91, 9.95, 33.18], [3.66, 11.77, 32.1], [1.2, 11.69, 32.13], [2.34, 13.49, 31.09], [4.86, 11.73, 30.0], [3.67, 9.87, 29.09], [1.24, 10.03, 29.16], [2.62, 11.69, 28.02], [4.91, 13.49, 39.35], [3.71, 1.1, 38.26], [1.18, 1.1, 38.26], [2.45, 2.87, 37.41], [4.91, 1.1, 36.26], [3.67, 2.87, 35.25], [1.22, 2.87, 35.25], [2.45, 1.1, 34.19], [4.91, 13.49, 33.18], [3.67, 1.07, 32.1], [1.2, 1.11, 32.17], [2.42, 2.87, 31.15], [4.9, 1.09, 30.0], [3.68, 13.5, 29.13], [1.25, 13.47, 28.99], [2.66, 1.17, 28.13]], "relaxed_positions_A": [[1.52, 1.93, 6.73], [4.48, 4.03, 7.44], [3.96, 14.14, 8.83], [2.32, 5.78, 8.03], [0.6, 2.66, 7.88], [4.75, 6.81, 8.58], [3.93, 5.26, 8.48], [4.39, 1.62, 8.89], [1.4, 3.35, 9.37], [3.9, 4.8, 10.19], [1.8, 6.72, 10.79], [1.16, 2.75, 10.96], [2.0, 1.22, 11.26], [2.81, 5.28, 11.42], [4.5, 2.46, 11.65], [3.62, 1.0, 11.85], [1.73, 4.05, 11.99], [3.76, 5.78, 12.78], [3.76, 0.46, 13.49], [1.73, 2.19, 14.28], [3.56, 5.3, 14.45], [4.37, 3.77, 14.74], [2.73, 0.87, 14.84], [1.91, 5.05, 14.93], [1.1, 3.52, 15.22], [4.19, 6.62, 15.4], [3.76, 1.27, 16.19], [1.3, 3.04, 16.9], [4.19, 4.77, 17.68], [3.56, 0.79, 17.86], [1.91, 6.34, 18.15], [0.26, 3.44, 18.24], [1.91, 0.54, 18.34], [3.56, 6.09, 18.63], [4.19, 2.12, 18.8], [1.3, 3.85, 19.59], [3.76, 5.61, 20.3], [4.16, 0.27, 21.09], [1.13, 3.38, 21.28], [1.93, 1.86, 21.58], [2.81, 6.01, 21.71], [4.4, 3.12, 21.76], [3.58, 1.6, 22.06], [1.79, 4.68, 22.22], [3.97, 6.34, 22.97], [3.76, 1.13, 23.74], [1.77, 2.85, 24.75], [3.8, 5.95, 24.68], [4.58, 4.48, 25.24], [2.72, 1.42, 25.1], [2.08, 5.74, 24.93], [1.36, 4.3, 25.68], [1.68, 0.08, 25.55], [3.63, 1.6, 26.59], [3.99, 9.01, 6.73], [2.02, 11.11, 7.44], [1.49, 7.06, 8.83], [4.78, 12.87, 8.03], [3.07, 9.74, 7.88], [2.28, 13.89, 8.58], [1.46, 12.34, 8.48], [1.93, 8.7, 8.89], [3.87, 10.43, 9.37], [1.43, 11.88, 10.19], [4.27, 13.8, 10.79], [3.62, 9.83, 10.96], [4.47, 8.3, 11.26], [0.34, 12.36, 11.42], [2.04, 9.54, 11.65], [1.15, 8.08, 11.85], [4.19, 11.13, 11.99], [1.3, 12.86, 12.78], [1.3, 7.54, 13.49], [4.19, 9.28, 14.28], [1.1, 12.38, 14.45], [1.91, 10.85, 14.74], [0.26, 7.95, 14.84], [4.37, 12.13, 14.93], [3.56, 10.6, 15.22], [1.73, 13.71, 15.4], [1.3, 8.36, 16.19], [3.76, 10.12, 16.9], [1.73, 11.85, 17.68], [1.1, 7.87, 17.86], [4.37, 13.42, 18.15], [2.73, 10.52, 18.24], [4.37, 7.62, 18.34], [1.1, 13.17, 18.63], [1.73, 9.2, 18.8], [3.76, 10.93, 19.59], [1.3, 12.69, 20.3], [1.78, 7.34, 21.21], [3.56, 10.43, 21.26], [4.37, 8.92, 21.6], [0.23, 13.1, 21.62], [1.89, 10.2, 21.69], [1.1, 8.69, 22.09], [4.19, 11.75, 22.2], [1.23, 13.54, 22.97], [1.31, 8.34, 23.78], [4.21, 9.95, 24.97], [1.02, 12.94, 24.6], [1.9, 11.44, 24.75], [0.41, 8.65, 25.24], [4.32, 12.76, 25.19], [3.4, 11.33, 25.68], [4.39, 7.25, 25.68], [1.62, 8.98, 26.45], [4.92, 2.84, 39.36], [3.72, 4.61, 38.28], [1.19, 4.62, 38.28], [2.46, 6.38, 37.43], [4.92, 4.61, 36.28], [3.68, 6.38, 35.27], [1.23, 6.39, 35.27], [2.46, 4.61, 34.21], [4.92, 2.84, 33.19], [3.7, 4.59, 32.13], [1.24, 4.67, 32.12], [2.54, 6.4, 31.04], [0.12, 4.65, 29.99], [3.68, 2.97, 29.2], [1.26, 2.76, 29.07], [2.25, 4.57, 27.96], [4.92, 6.38, 39.36], [3.72, 8.15, 38.28], [1.19, 8.16, 38.28], [2.46, 9.92, 37.43], [4.92, 8.15, 36.28], [3.68, 9.92, 35.27], [1.23, 9.93, 35.27], [2.46, 8.15, 34.21], [4.92, 6.38, 33.19], [3.7, 8.16, 32.18], [1.23, 8.13, 32.1], [2.49, 9.91, 31.13], [4.91, 8.13, 29.98], [3.67, 6.28, 28.97], [1.24, 6.44, 29.02], [2.35, 8.24, 27.96], [4.92, 9.92, 39.36], [3.72, 11.69, 38.28], [1.19, 11.7, 38.28], [2.46, 13.46, 37.43], [4.92, 11.69, 36.28], [3.68, 13.46, 35.27], [1.23, 13.47, 35.27], [2.46, 11.69, 34.21], [4.92, 9.92, 33.19], [3.68, 11.75, 32.1], [1.22, 11.65, 32.15], [2.35, 13.47, 31.08], [4.88, 11.7, 30.0], [3.67, 9.85, 29.06], [1.25, 9.99, 29.16], [2.64, 11.67, 27.99], [4.92, 13.47, 39.36], [3.72, 1.07, 38.28], [1.19, 1.08, 38.28], [2.46, 2.84, 37.43], [4.92, 1.07, 36.28], [3.68, 2.84, 35.27], [1.23, 2.85, 35.27], [2.46, 1.07, 34.21], [4.92, 13.47, 33.19], [3.69, 1.04, 32.1], [1.22, 1.09, 32.2], [2.43, 2.84, 31.15], [4.92, 1.07, 30.0], [3.7, 13.48, 29.13], [1.27, 13.43, 28.97], [2.69, 1.15, 28.1]], "largest_force_eV_per_A": 0.053}, "notes_on_the_results": {"warnings": ["The slab of GeO₂ carries a field, by which its levels are put 0.48 eV higher at the interface than in its middle. The values are less sure for that.", "Alone, the slab of GeO₂ has states deep in its gap, as a face that isn't fully reconstructed does. Its bare levels, the dipole and the work may therefore be far from a real surface's, and so may the line-up where the crystals hardly bond.", "Alone, the slab of GeO₂ has rearranged, moving an atom of O by 2.0 Å. Its bare levels are that slab's, and the work is measured against it.", "The method joins the film to the table's slab again only where under 0.5 J/m² of work is left, so this joined cell is the search's own, and may not be the lowest. A lower one would have a higher work, and could have another line-up and dipole.", "The comparison with measurements had each search's own bare slabs and joined cell, so it doesn't test a work that is found this way."]}, "run_times": ["structure search with the learned potential PET-MAD and D3 (172 atoms): 572 s on 16 vCPUs (AMD EPYC).", "r²SCAN+rVV10 potentials and edges of a bulk crystal in our DFT code (9 atoms): 4 s on 16 vCPUs (AMD EPYC).", "HSE06 band edges of a bulk crystal in our DFT code (9 atoms): 9 s on 16 vCPUs (AMD EPYC).", "r²SCAN+rVV10 relaxation of a slab in our DFT code, 3 runs (64 to 172 atoms): 107 to 1,158 s each on 16 vCPUs (AMD EPYC, Intel Xeon).", "r²SCAN+rVV10 single point of a slab in our DFT code, 3 runs (64 to 172 atoms): 97 to 1,976 s each on 16 vCPUs (AMD EPYC, Intel Xeon).", "r²SCAN+rVV10 single point of the table's slab in our DFT code (108 atoms): 83 s on 16 vCPUs (AMD EPYC).", "HSE06 band edges of GeO₂, at listed points and over the zone, in our DFT code (9 atoms): 12 s on 16 vCPUs (Intel Xeon)."]}